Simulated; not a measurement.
{"material": "R-3m KErS₂(10-11) on I-42d ZnGeP₂(110)", "family": "junctions of semiconductors and insulators", "design": {"substrate": "ZnGeP2", "film": "KErS2", "fit": 1}, "method": "One abrupt interface between two stoichiometric slabs in vacuum, at 0 K, with the film strained to the substrate. Indices are on the axes of each space group's standard setting. Each crystal was relaxed beforehand in r²SCAN+rVV10 in VASP. The learned potential PET-MAD ranked its faces and endings, and with D3 chose the arrangement, and but for magnetic metals and some other magnets set the film's thinning and inner displacements and each slab's far face, which DFT holds as they are. r²SCAN+rVV10 in our DFT code (PAW, 480 eV, dipole correction) relaxed up to 6 Å on each side of the interface, and the same atoms of each slab alone, for up to three pairs of endings. The values are those of the pair with the highest work of separation less the cost of its two cuts, which is the potential's less what the bare slabs gain in DFT. Band edges are those of the unstrained bulk crystals in HSE06, plus any spin–orbit shift from r²SCAN in VASP, lined up by the atoms' potentials in each slab's middle, and followed to the interface along any field there.", "check_against_measurements": {"summary": "The valence offsets were compared with published measurements on 103 pairs, whatever face was measured, and the conduction offsets on 40, many of them derived from measured gaps. They were 0.91 and 0.93 eV off (root mean square). Half of the valence offsets were within 0.38 eV, but 19 missed by over 1 eV, and the worst by 3.9 eV. Sorted afterwards, those with a face that is said to be made neutral by a partly filled plane, or with a warning of a field, did no better than predicting no change, and those with a gap of over 6 eV were about 1.2 eV off. The work and the dipole are unchecked. About a fifth of the library was added after this comparison: most of its magnets, ordered alloys and semimetals, every crystal of over 24 atoms, and those with Pr, Nd or a noble gas.", "properties": {"valence offset": {"bar": "missed, with a mean error in a change of 0.92 eV, against a bar of 0.35 and 1.76 for predicting no change", "least_change_taken_as_resolved": "0.95 eV"}, "conduction offset": {"bar": "missed, with a mean error in a change of 0.70 eV, against a bar of 0.35 and 1.42 for predicting no change", "least_change_taken_as_resolved": "0.95 eV"}}}, "known_limit": "Where our DFT code holds a lanthanide's 4f shell in the core, it uses pslibrary's PAW files with an added f projector. That projector was set by agreement with VASP, so a repeat in VASP isn't wholly independent. Our DFT code often warns that a k-mesh, which is shifted off Γ, lacks the crystal's symmetry. For 107 bulk crystals with that warning, the HSE06 gaps were within 0.1 eV of VASP's. Its effect on the slabs is untested.", "warnings": ["The 4f electrons of Er are held in the core, as for a trivalent atom, by pslibrary's PAW files with an added f projector that was set by agreement with VASP.", "Nothing tests how far the two crystals would react in time, or whether this interface could be grown. Other faces, endings or oxygen contents can give very different values."], "caution": "Some of these results are doubtful; see the notes after them.", "substrate": {"formula": "ZnGeP2", "space_group": "I-42d", "lattice_lengths_A": [5.432, 5.432, 10.681], "face": "(110)", "cells_in_the_ending": 1, "outer_planes_before_relaxing": "ZnGeP₂, ZnGeP₂ at 1.9 Å", "on_the_relaxed_bare_face": "each element's outermost atom lies at a depth of 0.0 Å for P, 0.7 Å for Zn and 0.7 Å for Ge", "hse06_gap_eV": 1.87, "r2scan_rvv10_gap_without_spin_orbit_coupling_eV": 1.39, "spin_orbit_coupling_included": true, "bare_ionisation_energy_eV": 5.69, "bare_electron_affinity_eV": 3.83}, "film": {"formula": "KErS2", "space_group": "R-3m", "lattice_lengths_A": [3.98, 3.98, 21.797], "face": "(10-11)", "cells_in_the_ending": 2, "outer_planes_before_relaxing": "K, S₂ at 0.8 Å, Er₂ at 1.7 Å, S₂ at 2.6 Å", "on_the_relaxed_bare_face": "each element's outermost atom lies at a depth of 0.0 Å for K, 0.9 Å for S and 1.9 Å for Er", "note": "The lattice lengths are the unstrained crystal's, and the bare levels the strained film's.", "hse06_gap_eV": 3.2, "r2scan_rvv10_gap_without_spin_orbit_coupling_eV": 2.67, "spin_orbit_coupling_included": true, "bare_ionisation_energy_eV": 5.09, "bare_electron_affinity_eV": 1.89}, "fit": "4 cells of KErS₂(10-11) on 3 of ZnGeP₂(110), with [01-1-1] along [1-10], in 123.1 Å² and 240 atoms; the film is strained by +4.6% and +0.5% in the plane and −1.1% along its normal", "values": {"valence_offset_eV": -1.4, "conduction_offset_eV": -0.07, "work_of_separation_J_per_m2": 0.56, "shortest_distance_across_A": 2.13, "interface_dipole_eV": -2.0, "alignment": "between types I and II, as the two conduction edges are nearly level"}, "standard_errors": {}, "definitions": {"valence_offset_eV": "The film's valence edge less the substrate's.", "conduction_offset_eV": "The film's conduction edge less the substrate's.", "work_of_separation_J_per_m2": "The energy to part the interface into two relaxed slabs, with the film still strained.", "shortest_distance_across_A": "The shortest distance between an atom of the substrate and one of the film.", "interface_dipole_eV": "How far joining raises the film's levels against the substrate's, from where a common vacuum level puts them."}, "search": ["the learned potential PET-MAD, with D3's dispersion, relaxed 32 placings, and has a work of separation of 0.66 J/m² for this one", "ZnGeP₂ ends, before relaxing and in one cell of its face, in ZnGeP₂, ZnGeP₂ at 1.9 Å", "KErS₂(10-11) is made neutral by a partly filled outer plane, and ends, before relaxing and in 2 cells of its face, in K, S₂ at 0.8 Å, Er₂ at 1.7 Å, S₂ at 2.6 Å", "the potential has no spin, and was given Y in place of Er"], "other_endings": [], "bonding": "shortest distance across 2.13 Å (S–P, the film's atom first); contacts within 1.17 times their covalent radii and 0.7 Å of both atoms' shortest: S–P 0.8 per nm² at 2.13 Å, S–Ge 0.8 per nm² at 2.33 Å, S–Zn 1.6 per nm² at 2.33–2.65 Å, Er–P 2.4 per nm² at 2.86–3.40 Å, K–P 5.7 per nm² at 2.97–3.58 Å, K–Zn 1.6 per nm² at 3.00–3.03 Å, Er–Ge 0.8 per nm² at 3.05 Å, K–Ge 1.6 per nm² at 3.45–3.57 Å", "structure": {"cell_A": [[4.486, 6.237, 0.0], [-15.25, 6.237, 0.0], [0.0, 0.0, 57.6]], "symbols": "P Zn Ge P P Zn Ge P P Zn Ge P P Zn Ge P P Zn Ge P P Zn Ge P P Zn Ge P P Zn Ge P P Zn Ge P P Zn Ge P P Zn Ge P P Zn Ge P P Zn Ge P P Zn Ge P P Zn Ge P P Zn Ge P P Zn Ge P P Zn Ge P P Zn Ge P P Zn Ge P P Zn Ge P P Zn Ge P P Zn Ge P P Zn Ge P P Zn Ge P P Zn Ge P P Zn Ge P P Zn Ge P P Zn Ge P P Zn Ge P P Zn Ge P P Zn Ge P P Zn Ge P P Zn Ge P P Zn Ge P P Zn Ge P K S S Er Er S S K K S S Er Er S S K K S S Er Er S S K K S S Er Er S S K K S S Er Er S S K K S S Er Er S S K K S S Er Er S S K K S S Er Er S S K K S S Er Er S S K K S S Er Er S S K K S S Er Er S S K K S S Er Er S S K", "substrate_atoms": 144, "positions_from_the_learned_potential_A": [[-5.49, 8.64, 7.27], [-10.05, 9.51, 7.97], [-5.65, 6.55, 7.99], [-9.78, 11.82, 7.5], [-10.89, 5.44, 9.49], [-6.38, 9.32, 9.4], [-8.7, 6.24, 9.49], [-8.63, 8.58, 9.55], [-9.71, 11.7, 11.43], [-5.4, 6.23, 11.46], [-9.72, 9.37, 11.45], [-5.34, 8.59, 11.44], [-8.62, 8.59, 13.35], [-8.67, 6.24, 13.36], [-6.43, 9.36, 13.36], [-10.89, 5.44, 13.38], [-5.35, 8.56, 15.27], [-9.72, 9.36, 15.28], [-5.38, 6.24, 15.28], [-9.67, 11.71, 15.3], [-10.87, 5.47, 17.19], [-6.43, 9.36, 17.2], [-8.67, 6.24, 17.2], [-8.64, 8.56, 17.22], [-9.69, 11.68, 19.11], [-5.38, 6.24, 19.12], [-9.72, 9.36, 19.12], [-5.34, 8.59, 19.14], [-8.62, 8.59, 21.03], [-8.67, 6.24, 21.04], [-6.43, 9.36, 21.04], [-10.89, 5.44, 21.06], [-5.35, 8.56, 22.95], [-9.72, 9.36, 22.97], [-5.38, 6.24, 22.97], [-9.67, 11.71, 22.98], [-10.87, 5.49, 24.86], [-6.42, 9.37, 24.9], [-8.69, 6.3, 24.8], [-8.64, 8.6, 24.84], [-9.64, 11.61, 26.67], [-11.97, 6.3, 26.81], [-9.78, 9.3, 26.75], [-5.32, 8.6, 26.81], [-8.76, 8.57, 28.68], [-9.13, 6.35, 28.04], [-6.6, 9.46, 28.57], [-11.06, 5.5, 28.83], [-12.07, 8.64, 7.27], [-1.38, 3.27, 7.97], [-12.23, 6.55, 7.99], [-1.11, 5.59, 7.5], [2.27, 5.44, 9.49], [-12.96, 9.32, 9.4], [4.45, 6.24, 9.49], [0.05, 2.34, 9.55], [-1.04, 5.46, 11.43], [-11.98, 6.23, 11.46], [-1.04, 3.13, 11.45], [-11.92, 8.59, 11.44], [0.05, 2.35, 13.35], [-15.25, 6.24, 13.36], [2.24, 3.12, 13.36], [2.27, 5.44, 13.38], [-11.93, 8.56, 15.27], [-1.05, 3.12, 15.28], [-11.96, 6.24, 15.28], [-1.0, 5.47, 15.3], [2.29, 5.47, 17.19], [-13.01, 9.36, 17.2], [-15.25, 6.24, 17.2], [0.03, 2.33, 17.22], [-1.02, 5.44, 19.11], [-11.96, 6.24, 19.12], [-1.05, 3.12, 19.12], [-11.91, 8.59, 19.14], [0.05, 2.35, 21.03], [0.0, 0.0, 21.04], [-13.01, 9.36, 21.04], [2.27, 5.44, 21.06], [-11.93, 8.56, 22.95], [-1.05, 3.12, 22.97], [-11.96, 6.24, 22.97], [-1.0, 5.47, 22.98], [2.25, 5.48, 24.9], [2.2, 3.12, 24.89], [4.45, 6.25, 24.88], [-0.02, 2.35, 24.95], [-1.04, 5.44, 26.95], [1.18, 6.23, 26.92], [-1.06, 3.0, 26.99], [-11.99, 8.63, 26.82], [0.2, 2.09, 28.82], [-10.71, 12.21, 28.61], [-12.78, 9.09, 29.02], [2.31, 5.23, 28.74], [-3.4, 2.4, 7.27], [-7.96, 3.27, 7.97], [0.93, 6.55, 7.99], [-7.69, 5.59, 7.5], [-4.31, 5.44, 9.49], [-4.29, 3.08, 9.4], [-2.12, 6.24, 9.49], [-2.05, 8.58, 9.55], [-7.62, 5.46, 11.43], [1.18, 6.23, 11.46], [-7.62, 3.13, 11.45], [-3.25, 2.36, 11.44], [-2.05, 8.59, 13.35], [-2.09, 6.24, 13.36], [-4.34, 3.12, 13.36], [-4.31, 5.44, 13.38], [-3.26, 2.33, 15.27], [-3.14, 9.36, 15.28], [1.2, 6.24, 15.28], [-7.58, 5.47, 15.3], [-4.29, 5.47, 17.19], [-4.34, 3.12, 17.2], [-2.09, 6.24, 17.2], [-2.06, 8.56, 17.22], [-7.6, 5.44, 19.11], [1.2, 6.24, 19.12], [-3.14, 9.36, 19.12], [-3.24, 2.35, 19.14], [-2.05, 8.59, 21.03], [-2.09, 6.24, 21.04], [-4.34, 3.12, 21.04], [-4.31, 5.44, 21.06], [-3.26, 2.33, 22.95], [-3.14, 9.36, 22.97], [1.2, 6.24, 22.97], [-7.58, 5.47, 22.98], [-4.28, 5.45, 24.86], [-4.29, 3.08, 24.95], [-2.07, 6.2, 24.96], [-2.04, 8.54, 24.89], [-7.55, 5.52, 26.63], [-5.28, 6.24, 26.83], [-7.64, 3.22, 26.73], [-3.29, 2.33, 26.94], [-6.68, 2.79, 28.75], [-2.46, 6.74, 28.65], [-4.32, 3.22, 28.92], [-4.37, 5.51, 28.8], [0.08, 7.02, 50.33], [1.19, 4.29, 49.47], [-2.58, 5.75, 49.51], [-5.01, 5.39, 48.49], [-1.2, 3.74, 48.42], [-3.78, 2.86, 47.77], [0.08, 1.36, 47.71], [1.89, 6.12, 46.97], [-2.02, 7.72, 47.02], [-12.28, 9.34, 46.01], [-0.86, 4.67, 45.99], [-3.4, 3.84, 45.19], [0.43, 2.3, 45.18], [-2.1, 1.58, 44.28], [-5.91, 3.14, 44.28], [-11.73, 11.02, 43.47], [-0.29, 6.34, 43.47], [-2.97, 4.86, 42.66], [0.85, 3.3, 42.66], [-1.67, 2.57, 41.78], [-5.48, 4.13, 41.78], [-0.38, 0.29, 40.91], [-4.19, 1.85, 40.91], [-2.38, 6.61, 40.1], [1.43, 5.05, 40.1], [-1.25, 3.57, 39.3], [-5.06, 5.13, 39.3], [0.05, 1.28, 38.42], [-3.77, 2.84, 38.42], [-1.8, 8.35, 37.54], [2.01, 6.79, 37.54], [-0.67, 5.31, 36.73], [-12.1, 9.99, 36.73], [0.47, 2.27, 35.93], [-3.34, 3.83, 35.93], [-5.87, 3.09, 35.02], [-2.03, 1.55, 35.04], [-0.05, 7.03, 34.18], [3.77, 5.56, 34.03], [1.14, 4.05, 33.28], [-2.89, 5.53, 33.47], [-5.57, 4.11, 32.49], [-1.71, 2.72, 32.6], [-4.18, 1.89, 31.68], [-0.26, 0.59, 31.62], [1.69, 5.89, 30.71], [-2.05, 7.05, 31.15], [-1.15, 4.43, 30.17], [-7.54, 10.14, 50.33], [-6.43, 7.41, 49.47], [-10.2, 8.87, 49.51], [-12.64, 8.51, 48.49], [-8.82, 6.86, 48.42], [-11.41, 5.98, 47.77], [-7.54, 4.47, 47.71], [-5.73, 9.24, 46.97], [-9.64, 10.84, 47.02], [-4.65, 6.22, 46.01], [-8.48, 7.79, 45.99], [-11.03, 6.96, 45.19], [-7.2, 5.42, 45.18], [-9.72, 4.7, 44.28], [-13.53, 6.26, 44.28], [-4.1, 7.9, 43.47], [-7.91, 9.46, 43.47], [-10.59, 7.98, 42.66], [-6.78, 6.42, 42.66], [-9.3, 5.69, 41.78], [-13.11, 7.25, 41.78], [-8.0, 3.41, 40.91], [-11.82, 4.97, 40.91], [-10.01, 9.72, 40.1], [-6.2, 8.16, 40.1], [-8.87, 6.69, 39.3], [-12.69, 8.25, 39.3], [-7.58, 4.4, 38.42], [-11.39, 5.96, 38.42], [-9.43, 11.47, 37.54], [-5.61, 9.91, 37.54], [-8.29, 8.43, 36.73], [-4.48, 6.87, 36.73], [-7.16, 5.39, 35.93], [-10.97, 6.95, 35.93], [-13.47, 6.24, 35.0], [-9.69, 4.69, 34.97], [-7.72, 10.19, 34.02], [-3.94, 8.53, 34.17], [-6.66, 7.16, 33.37], [-10.32, 8.85, 32.57], [-13.01, 7.41, 32.6], [-9.18, 5.57, 32.42], [-11.79, 5.16, 31.57], [-3.45, 9.28, 31.64], [-6.02, 8.88, 30.74], [-9.76, 11.1, 30.5], [-6.98, 6.05, 30.14]], "relaxed_positions_A": [[-5.49, 8.64, 7.27], [-10.05, 9.51, 7.97], [-5.65, 6.55, 7.99], [-9.78, 11.82, 7.5], [-10.89, 5.44, 9.49], [-6.38, 9.32, 9.4], [-8.7, 6.24, 9.49], [-8.63, 8.58, 9.55], [-9.71, 11.7, 11.43], [-5.4, 6.23, 11.46], [-9.72, 9.37, 11.45], [-5.34, 8.59, 11.44], [-8.62, 8.59, 13.35], [-8.67, 6.24, 13.36], [-6.43, 9.36, 13.36], [-10.89, 5.44, 13.38], [-5.35, 8.56, 15.27], [-9.72, 9.36, 15.28], [-5.38, 6.24, 15.28], [-9.67, 11.71, 15.3], [-10.87, 5.47, 17.19], [-6.43, 9.36, 17.2], [-8.67, 6.24, 17.2], [-8.64, 8.56, 17.22], [-9.69, 11.68, 19.11], [-5.38, 6.24, 19.12], [-9.72, 9.36, 19.12], [-5.34, 8.59, 19.14], [-8.62, 8.59, 21.03], [-8.67, 6.24, 21.04], [-6.43, 9.36, 21.04], [-10.89, 5.44, 21.06], [-5.35, 8.56, 22.95], [-9.72, 9.36, 22.97], [-5.38, 6.24, 22.97], [-9.67, 11.71, 22.98], [-10.85, 5.48, 24.86], [-6.41, 9.36, 24.9], [-8.67, 6.3, 24.81], [-8.63, 8.6, 24.84], [-9.64, 11.63, 26.7], [-11.95, 6.2, 26.82], [-9.7, 9.32, 26.76], [-5.33, 8.59, 26.84], [-8.76, 8.57, 28.72], [-9.14, 6.36, 28.07], [-6.58, 9.46, 28.6], [-11.07, 5.51, 28.88], [-12.07, 8.64, 7.27], [-1.38, 3.27, 7.97], [-12.23, 6.55, 7.99], [-1.11, 5.59, 7.5], [2.27, 5.44, 9.49], [-12.96, 9.32, 9.4], [4.45, 6.24, 9.49], [0.05, 2.34, 9.55], [-1.04, 5.46, 11.43], [-11.98, 6.23, 11.46], [-1.04, 3.13, 11.45], [-11.92, 8.59, 11.44], [0.05, 2.35, 13.35], [-15.25, 6.24, 13.36], [2.24, 3.12, 13.36], [2.27, 5.44, 13.38], [-11.93, 8.56, 15.27], [-1.05, 3.12, 15.28], [-11.96, 6.24, 15.28], [-1.0, 5.47, 15.3], [2.29, 5.47, 17.19], [-13.01, 9.36, 17.2], [-15.25, 6.24, 17.2], [0.03, 2.33, 17.22], [-1.02, 5.44, 19.11], [-11.96, 6.24, 19.12], [-1.05, 3.12, 19.12], [-11.91, 8.59, 19.14], [0.05, 2.35, 21.03], [0.0, 0.0, 21.04], [-13.01, 9.36, 21.04], [2.27, 5.44, 21.06], [-11.93, 8.56, 22.95], [-1.05, 3.12, 22.97], [-11.96, 6.24, 22.97], [-1.0, 5.47, 22.98], [2.26, 5.46, 24.9], [2.16, 3.12, 24.83], [4.46, 6.24, 24.87], [-0.03, 2.34, 24.96], [-1.05, 5.46, 26.96], [1.15, 6.25, 26.84], [-1.12, 3.06, 26.92], [-11.91, 8.56, 26.74], [0.14, 2.16, 28.86], [-10.54, 12.23, 28.71], [-13.13, 9.42, 28.46], [2.39, 5.43, 28.78], [-3.4, 2.4, 7.27], [-7.96, 3.27, 7.97], [0.93, 6.55, 7.99], [-7.69, 5.59, 7.5], [-4.31, 5.44, 9.49], [-4.29, 3.08, 9.4], [-2.12, 6.24, 9.49], [-2.05, 8.58, 9.55], [-7.62, 5.46, 11.43], [1.18, 6.23, 11.46], [-7.62, 3.13, 11.45], [-3.25, 2.36, 11.44], [-2.05, 8.59, 13.35], [-2.09, 6.24, 13.36], [-4.34, 3.12, 13.36], [-4.31, 5.44, 13.38], [-3.26, 2.33, 15.27], [-3.14, 9.36, 15.28], [1.2, 6.24, 15.28], [-7.58, 5.47, 15.3], [-4.29, 5.47, 17.19], [-4.34, 3.12, 17.2], [-2.09, 6.24, 17.2], [-2.06, 8.56, 17.22], [-7.6, 5.44, 19.11], [1.2, 6.24, 19.12], [-3.14, 9.36, 19.12], [-3.24, 2.35, 19.14], [-2.05, 8.59, 21.03], [-2.09, 6.24, 21.04], [-4.34, 3.12, 21.04], [-4.31, 5.44, 21.06], [-3.26, 2.33, 22.95], [-3.14, 9.36, 22.97], [1.2, 6.24, 22.97], [-7.58, 5.47, 22.98], [-4.28, 5.46, 24.88], [-4.31, 3.1, 24.94], [-2.07, 6.22, 24.94], [-2.05, 8.55, 24.92], [-7.55, 5.53, 26.66], [-5.27, 6.21, 26.88], [-7.65, 3.23, 26.76], [-3.33, 2.34, 26.98], [-6.71, 2.78, 28.79], [-2.52, 6.74, 28.64], [-4.34, 3.18, 29.0], [-4.4, 5.49, 28.87], [0.09, 6.98, 50.31], [1.2, 4.25, 49.45], [-2.57, 5.71, 49.49], [-5.0, 5.35, 48.47], [-1.19, 3.7, 48.4], [-3.77, 2.82, 47.75], [0.09, 1.31, 47.69], [1.9, 6.08, 46.95], [-2.01, 7.68, 47.0], [-12.27, 9.3, 45.99], [-0.85, 4.63, 45.97], [-3.39, 3.8, 45.17], [0.44, 2.26, 45.16], [-2.09, 1.54, 44.26], [-5.9, 3.1, 44.26], [-11.72, 10.97, 43.45], [-0.28, 6.3, 43.45], [-2.95, 4.82, 42.64], [0.86, 3.26, 42.64], [-1.66, 2.53, 41.77], [-5.47, 4.09, 41.77], [-0.37, 0.25, 40.89], [-4.18, 1.8, 40.89], [-2.37, 6.56, 40.08], [1.44, 5.0, 40.08], [-1.24, 3.53, 39.28], [-5.05, 5.09, 39.28], [0.06, 1.24, 38.4], [-3.76, 2.8, 38.4], [-1.79, 8.31, 37.52], [2.02, 6.75, 37.52], [-0.65, 5.27, 36.71], [-12.09, 9.95, 36.71], [0.48, 2.23, 35.91], [-3.33, 3.79, 35.91], [-5.87, 3.06, 35.05], [-2.04, 1.54, 35.07], [-0.02, 7.02, 34.21], [3.79, 5.54, 34.1], [1.13, 4.04, 33.29], [-2.9, 5.52, 33.5], [-5.57, 4.08, 32.54], [-1.7, 2.66, 32.64], [-4.21, 1.88, 31.76], [-0.24, 0.54, 31.82], [1.71, 5.88, 30.74], [-2.02, 7.08, 31.22], [-1.35, 4.42, 30.21], [-7.53, 10.1, 50.31], [-6.42, 7.37, 49.45], [-10.19, 8.83, 49.49], [-12.63, 8.47, 48.47], [-8.81, 6.82, 48.4], [-11.4, 5.93, 47.75], [-7.53, 4.43, 47.69], [-5.72, 9.2, 46.95], [-9.63, 10.8, 47.0], [-4.64, 6.18, 45.99], [-8.47, 7.75, 45.97], [-11.02, 6.92, 45.17], [-7.19, 5.38, 45.16], [-9.71, 4.66, 44.26], [-13.52, 6.22, 44.26], [-4.09, 7.86, 43.45], [-7.9, 9.42, 43.45], [-10.58, 7.94, 42.64], [-6.77, 6.38, 42.64], [-9.29, 5.65, 41.77], [-13.1, 7.21, 41.77], [-7.99, 3.36, 40.89], [-11.81, 4.92, 40.89], [-10.0, 9.68, 40.08], [-6.18, 8.12, 40.08], [-8.86, 6.64, 39.28], [-12.68, 8.2, 39.28], [-7.57, 4.36, 38.4], [-11.38, 5.92, 38.4], [-9.42, 11.43, 37.52], [-5.6, 9.87, 37.52], [-8.28, 8.39, 36.71], [-4.47, 6.83, 36.71], [-7.14, 5.35, 35.91], [-10.96, 6.91, 35.91], [-13.44, 6.23, 35.04], [-9.67, 4.66, 34.99], [-7.7, 10.19, 34.05], [-3.92, 8.54, 34.19], [-6.64, 7.14, 33.39], [-10.24, 8.77, 32.66], [-12.99, 7.38, 32.62], [-9.19, 5.55, 32.46], [-11.76, 5.12, 31.62], [-3.43, 9.26, 31.69], [-6.01, 8.9, 30.79], [-9.79, 11.1, 30.6], [-7.01, 6.06, 30.16]], "largest_force_eV_per_A": 0.196}, "notes_on_the_results": {"warnings": ["KErS₂'s bare levels, and so the dipole, are those of its partly filled plane, and may be far from a real surface's. So may the line-up, where the crystals hardly bond.", "The joined cell has rearranged, moving an atom of K in KErS₂ by 2.1 Å, and another search could end elsewhere."]}, "run_times": ["structure search with the learned potential PET-MAD and D3 (240 atoms): 691 s on 16 vCPUs (AMD EPYC).", "r²SCAN+rVV10 potentials and edges of a bulk crystal in our DFT code, 2 runs (4 to 8 atoms): 4 to 5 s each on 16 vCPUs (AMD EPYC).", "HSE06 band edges of a bulk crystal in our DFT code (8 atoms): 21 s on 16 vCPUs (AMD EPYC).", "HSE06 band edges of a bulk crystal in our DFT code (4 atoms): 20 s on 16 vCPUs (AMD EPYC).", "r²SCAN+rVV10 relaxation of a slab in our DFT code, 3 runs (96 to 240 atoms): 111 to 1,874 s each on 16 vCPUs (AMD EPYC).", "r²SCAN+rVV10 single point of a slab in our DFT code (240 atoms): 689 s on 60 vCPUs (Intel Xeon).", "r²SCAN+rVV10 single point of a slab in our DFT code, 2 runs (96 to 144 atoms): 64 to 266 s each on 16 vCPUs (AMD EPYC, Intel Xeon)."]}